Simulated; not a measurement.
{"series": "Thermal ALD from Ni(acac)2 and Al(CH3)2Cl and then H2", "what_changes": "the film or its face", "about": "These values are gathered from the members' own records, and the series may have further members that aren't given here. A pair of members is compared in the methods that have both. The methods disagree on it if two put it in opposite orders, each by more than any stated margin, and it's otherwise too close to tell if one is within that margin. Signs are counted likewise. A percentage is null where the mean size is within the margin. Agreement between methods doesn't show that they're right.", "quantities": [{"quantity": "the lowest temperature at which one dose of the precursor by itself leaves a C atom a nm² in broken ligands, in K", "methods_and_checks": ["Our own mean-field simulations of thermal ALD on one face of the film, every 25 °C from 50 to 650 °C, with rate constants from plane-wave DFT: rev-vdW-DF2's structures and vibrations, and each functional's single points. Doses are 10 Pa of the precursor for 2 s and 100 Pa of each co-reactant for 10 s. optB88-vdW is close kin to rev-vdW-DF2, and RPBE has no dispersion, which can give a molecule a false barrier to landing. The model has only the film's own surface and buries free carbon only where a quantity says so, so it can miss the decomposition that ends a real window. It assumes that by-products never return, so that an uphill cycle can run, that a dose of Si or B limits itself, and that just one layer of a compound film can react in a cycle, and mixes freely. It also assumes that H and a co-reactant's own species don't crowd the precursor's, though in DFT's layers they do. Many windows rest on that, so a note gives rev-vdW-DF2's value with shared crowding where it differs. Each cycle has its own list of steps, whose choice can change a carbon-bearing precursor's growth hundreds of times, and decide whether there is any. A full layer can jam, since a step's products need their whole size in it, which can give a false lack of growth. Growth can be very sensitive to those sizes: making one residue 7% smaller cut one cycle's a hundredfold, and giving fragments that differ only in H their own sizes, in place of one, moved some onsets by over 200 K, in several functionals alike. Growth counts as the film's where it's near its composition, the precursor doesn't go on depositing with its residues, and no one foreign solid stays favoured, with over one atom a nm² of its foreign elements on the face, through all the doses (in unlimited growth, the precursor's) of the last cycle, or of most of the last ones where they swing. One usually is after some dose, so a real film may be impure. Growth doesn't count as self-limited where a longer dose of the precursor, or of a co-reactant with Al or Zn, was found to raise the deposit steeply, to several layers. All four functionals put every checked deposition from a halide, a carbonyl or RuO4 too far uphill, by about half of its enthalpy's mean size, so a lack of growth, or etching, may be false even where they agree. This model missed our pass mark against published processes (70% of each outcome right, and temperatures within 50 K, better than guessing their median and 75% in order). So did an earlier version, whose cases guided its changes. It ran at its own doses, on flat faces, and is fitted to no case, but wasn't built blind to any. Growth counted, self-limited or not, at any temperature that the paper tried, unless one foreign solid stayed favoured. The figures are rev-vdW-DF2's. Its new cases are too few for a pass. Of 6 processes that grew the metal, it grew it in 3, but all of those are just old cases with one more dose. In 6 that grew an oxide or a nitride, it grew no metal, but nothing else either. For 7 precursors, its temperatures of decomposition were a mean 219 K from the published ones (42% of the absolute temperature; +162 K with its sign), or 120 K (23%; +40 K) if their carbon can become graphite, against 85 K for guessing their median. Many of the published ones are only upper bounds, and one is disputed. On the old cases, which are no test of the changes, it grew the metal in 19 of the 24 that did (RPBE in 4, and rev-vdW-DF2 in 2 if every adsorbate crowds every other), and wrongly in 3 of the 11 that didn't. It was off by 78 K (16%; +58 K) in 18 lowest reported temperatures of growth, against 47 K for guessing, and by 267 K (50%; +255 K) in 8 of decomposition, or 126 K (24%; +37 K) with graphite, against 86 K. Temperatures outside 50 to 650 °C count as those ends, and without graphite 9 of the 15 precursors didn't decompose below 650 °C. Most of the processes that grew the metal burn the ligands of Ru, Rh or Ir, and none confirms the model's growth from a chloride, or of a silicide or an aluminide. The model also missed our pass mark on published processes for Co, Cu, Ni, Pt, W and four nitrides, with no silicide or aluminide among them. They were listed beforehand, but the model was then changed after runs on closely related cycles, and a few weren't calculated. In rev-vdW-DF2 it grew the metal in 13 of 15 that did (7 if every adsorbate crowds every other, and 4 in RPBE), though two of those were only a Cu precursor's own decomposition. The count stayed at 13 until more of nitrogen's steps were added, which made it 14, but that came after these results had been seen, so the gain is no test. It grew the metal in just 2 of 12 more that had been set aside as poorer tests. It grew a conducting nitride in 2 of 10 that did, and only from 450 °C. Of 28 that gave an oxide, another nitride or nothing, it wrongly grew the conductor in 11 (4 with that crowding), and nothing in 14. With O₂ or O₃ as the only co-reactant, all 12 processes of Co, Cu, Ni and W really gave oxides, but it gave the metal in 7. It was off by a mean 122 K (23% of the absolute temperature; +89 K with its sign) in 11 lowest reported temperatures of growth, most of all on the nitrides, against 79 K for guessing their median. In 11 temperatures of decomposition, many only bounds and none on Cu or Ni, it was off by 264 K (51%; +264 K), or 135 K (26%; +84 K) with graphite, against 66 K. Those figures count as 650 °C the 2 that didn't grow below that, and the 7 that didn't decompose (1 with graphite)."], "members": [{"member": "NiAl(100)", "note": "Perhaps lower in rev-vdW-DF2, r²SCAN+rVV10, optB88-vdW and RPBE. As the precursor lands, a ligand already lets go of much of its hold on the metal, so its binding includes that, and its first barriers aren't those of the whole molecule. Whether a search finds such a form is partly chance, and can make similar precursors' binding differ by over 2 eV. The precursor's carbon has no sink in the model's main runs, so any that stays shuts the face, and limits the growth by assumption. A lack of deposition by the precursor alone, or a window's upper end, is therefore no sign that it's stable. In the other limit, if its carbon can also become graphite with no barrier, which may be too easy, the precursor alone still stops up to 650 °C in rev-vdW-DF2. Other residues, or fragments that don't reach bare C, can still shut the face, so that is no sign of stability either. Near or below the simulated amounts of O*, DFT's layers rebuild the face or react, so their saturation is unsure, and a real face may go on reacting.", "rev-vdW-DF2": 323.0, "r²SCAN+rVV10": 323.0, "optB88-vdW": 323.0, "RPBE": 323.0}, {"member": "NiAl(110)", "note": "None up to 923 K in RPBE. Perhaps lower in rev-vdW-DF2, r²SCAN+rVV10 and optB88-vdW. The precursor's carbon has no sink in the model's main runs, so any that stays shuts the face, and limits the growth by assumption. A lack of deposition by the precursor alone, or a window's upper end, is therefore no sign that it's stable. In the other limit, if its carbon can also become graphite with no barrier, which may be too easy, the precursor alone still stops up to 650 °C in rev-vdW-DF2. Other residues, or fragments that don't reach bare C, can still shut the face, so that is no sign of stability either. Near or below the simulated amounts of O*, DFT's layers rebuild the face or react, so their saturation is unsure, and a real face may go on reacting.", "rev-vdW-DF2": 323.0, "r²SCAN+rVV10": 323.0, "optB88-vdW": 323.0}, {"member": "Ni₂Al₃(10-11)", "note": "Perhaps lower in rev-vdW-DF2, r²SCAN+rVV10, optB88-vdW and RPBE. As the precursor lands, a ligand already lets go of much of its hold on the metal, so its binding includes that, and its first barriers aren't those of the whole molecule. Whether a search finds such a form is partly chance, and can make similar precursors' binding differ by over 2 eV. The precursor's carbon has no sink in the model's main runs, so any that stays shuts the face, and limits the growth by assumption. A lack of deposition by the precursor alone, or a window's upper end, is therefore no sign that it's stable. In the other limit, if its carbon can also become graphite with no barrier, which may be too easy, the precursor alone still stops up to 650 °C in rev-vdW-DF2. Other residues, or fragments that don't reach bare C, can still shut the face, so that is no sign of stability either. Near or below the simulated amounts of O*, DFT's layers rebuild the face or react, so their saturation is unsure, and a real face may go on reacting.", "rev-vdW-DF2": 323.0, "r²SCAN+rVV10": 323.0, "optB88-vdW": 323.0, "RPBE": 323.0}], "agreement": {"margin": 25.0, "all methods but RPBE": {"on_each_member's_sign": {"agree": 3, "disagree": 0}, "on_each_pair's_order": {"agree": 0, "disagree": 0, "too_close_to_tell": 3}}, "all methods": {"on_each_member's_sign": {"agree": 3, "disagree": 0}, "on_each_pair's_order": {"agree": 0, "disagree": 0, "too_close_to_tell": 3}}, "r²SCAN+rVV10 against rev-vdW-DF2": {"on_each_member's_sign": {"agree": 3, "disagree": 0}, "on_each_pair's_order": {"agree": 0, "disagree": 0, "too_close_to_tell": 3}, "mean_difference": 0.0, "mean_absolute_difference_as_percent_of_the_mean_size": 0.0, "mean_absolute_difference_in_changes_between_members_as_percent_of_their_mean_size": null}, "optB88-vdW against rev-vdW-DF2": {"on_each_member's_sign": {"agree": 3, "disagree": 0}, "on_each_pair's_order": {"agree": 0, "disagree": 0, "too_close_to_tell": 3}, "mean_difference": 0.0, "mean_absolute_difference_as_percent_of_the_mean_size": 0.0, "mean_absolute_difference_in_changes_between_members_as_percent_of_their_mean_size": null}, "RPBE against rev-vdW-DF2": {"on_each_member's_sign": {"agree": 2, "disagree": 0}, "on_each_pair's_order": {"agree": 0, "disagree": 0, "too_close_to_tell": 1}, "mean_difference": 0.0, "mean_absolute_difference_as_percent_of_the_mean_size": 0.0, "mean_absolute_difference_in_changes_between_members_as_percent_of_their_mean_size": null}}}, {"quantity": "the width of the film's window of self-limited growth up to 400 °C, in K (25 for each temperature in it)", "methods_and_checks": ["Our own mean-field simulations of thermal ALD on one face of the film, every 25 °C from 50 to 650 °C, with rate constants from plane-wave DFT: rev-vdW-DF2's structures and vibrations, and each functional's single points. Doses are 10 Pa of the precursor for 2 s and 100 Pa of each co-reactant for 10 s. optB88-vdW is close kin to rev-vdW-DF2, and RPBE has no dispersion, which can give a molecule a false barrier to landing. The model has only the film's own surface and buries free carbon only where a quantity says so, so it can miss the decomposition that ends a real window. It assumes that by-products never return, so that an uphill cycle can run, that a dose of Si or B limits itself, and that just one layer of a compound film can react in a cycle, and mixes freely. It also assumes that H and a co-reactant's own species don't crowd the precursor's, though in DFT's layers they do. Many windows rest on that, so a note gives rev-vdW-DF2's value with shared crowding where it differs. Each cycle has its own list of steps, whose choice can change a carbon-bearing precursor's growth hundreds of times, and decide whether there is any. A full layer can jam, since a step's products need their whole size in it, which can give a false lack of growth. Growth can be very sensitive to those sizes: making one residue 7% smaller cut one cycle's a hundredfold, and giving fragments that differ only in H their own sizes, in place of one, moved some onsets by over 200 K, in several functionals alike. Growth counts as the film's where it's near its composition, the precursor doesn't go on depositing with its residues, and no one foreign solid stays favoured, with over one atom a nm² of its foreign elements on the face, through all the doses (in unlimited growth, the precursor's) of the last cycle, or of most of the last ones where they swing. One usually is after some dose, so a real film may be impure. Growth doesn't count as self-limited where a longer dose of the precursor, or of a co-reactant with Al or Zn, was found to raise the deposit steeply, to several layers. All four functionals put every checked deposition from a halide, a carbonyl or RuO4 too far uphill, by about half of its enthalpy's mean size, so a lack of growth, or etching, may be false even where they agree. This model missed our pass mark against published processes (70% of each outcome right, and temperatures within 50 K, better than guessing their median and 75% in order). So did an earlier version, whose cases guided its changes. It ran at its own doses, on flat faces, and is fitted to no case, but wasn't built blind to any. Growth counted, self-limited or not, at any temperature that the paper tried, unless one foreign solid stayed favoured. The figures are rev-vdW-DF2's. Its new cases are too few for a pass. Of 6 processes that grew the metal, it grew it in 3, but all of those are just old cases with one more dose. In 6 that grew an oxide or a nitride, it grew no metal, but nothing else either. For 7 precursors, its temperatures of decomposition were a mean 219 K from the published ones (42% of the absolute temperature; +162 K with its sign), or 120 K (23%; +40 K) if their carbon can become graphite, against 85 K for guessing their median. Many of the published ones are only upper bounds, and one is disputed. On the old cases, which are no test of the changes, it grew the metal in 19 of the 24 that did (RPBE in 4, and rev-vdW-DF2 in 2 if every adsorbate crowds every other), and wrongly in 3 of the 11 that didn't. It was off by 78 K (16%; +58 K) in 18 lowest reported temperatures of growth, against 47 K for guessing, and by 267 K (50%; +255 K) in 8 of decomposition, or 126 K (24%; +37 K) with graphite, against 86 K. Temperatures outside 50 to 650 °C count as those ends, and without graphite 9 of the 15 precursors didn't decompose below 650 °C. Most of the processes that grew the metal burn the ligands of Ru, Rh or Ir, and none confirms the model's growth from a chloride, or of a silicide or an aluminide. The model also missed our pass mark on published processes for Co, Cu, Ni, Pt, W and four nitrides, with no silicide or aluminide among them. They were listed beforehand, but the model was then changed after runs on closely related cycles, and a few weren't calculated. In rev-vdW-DF2 it grew the metal in 13 of 15 that did (7 if every adsorbate crowds every other, and 4 in RPBE), though two of those were only a Cu precursor's own decomposition. The count stayed at 13 until more of nitrogen's steps were added, which made it 14, but that came after these results had been seen, so the gain is no test. It grew the metal in just 2 of 12 more that had been set aside as poorer tests. It grew a conducting nitride in 2 of 10 that did, and only from 450 °C. Of 28 that gave an oxide, another nitride or nothing, it wrongly grew the conductor in 11 (4 with that crowding), and nothing in 14. With O₂ or O₃ as the only co-reactant, all 12 processes of Co, Cu, Ni and W really gave oxides, but it gave the metal in 7. It was off by a mean 122 K (23% of the absolute temperature; +89 K with its sign) in 11 lowest reported temperatures of growth, most of all on the nitrides, against 79 K for guessing their median. In 11 temperatures of decomposition, many only bounds and none on Cu or Ni, it was off by 264 K (51%; +264 K), or 135 K (26%; +84 K) with graphite, against 66 K. Those figures count as 650 °C the 2 that didn't grow below that, and the 7 that didn't decompose (1 with graphite)."], "members": [{"member": "NiAl(100)", "note": "As the precursor lands, a ligand already lets go of much of its hold on the metal, so its binding includes that, and its first barriers aren't those of the whole molecule. Whether a search finds such a form is partly chance, and can make similar precursors' binding differ by over 2 eV. The precursor's carbon has no sink in the model's main runs, so any that stays shuts the face, and limits the growth by assumption. A lack of deposition by the precursor alone, or a window's upper end, is therefore no sign that it's stable. In the other limit, if its carbon can also become graphite with no barrier, which may be too easy, the precursor alone still stops up to 650 °C in rev-vdW-DF2. Other residues, or fragments that don't reach bare C, can still shut the face, so that is no sign of stability either. At 375 °C in rev-vdW-DF2 the cycles don't settle, but swing, and their mean is given. Such swings need the model's uniform layer, and may not be real. Near or below the simulated amounts of O*, DFT's layers rebuild the face or react, so their saturation is unsure, and a real face may go on reacting.", "rev-vdW-DF2": 0.0, "r²SCAN+rVV10": 0.0, "optB88-vdW": 0.0, "RPBE": 0.0}, {"member": "NiAl(110)", "note": "The precursor's carbon has no sink in the model's main runs, so any that stays shuts the face, and limits the growth by assumption. A lack of deposition by the precursor alone, or a window's upper end, is therefore no sign that it's stable. In the other limit, if its carbon can also become graphite with no barrier, which may be too easy, the precursor alone still stops up to 650 °C in rev-vdW-DF2. Other residues, or fragments that don't reach bare C, can still shut the face, so that is no sign of stability either. At 150 °C in rev-vdW-DF2 the cycles don't settle, but swing, and their mean is given. Such swings need the model's uniform layer, and may not be real. Near or below the simulated amounts of O*, DFT's layers rebuild the face or react, so their saturation is unsure, and a real face may go on reacting.", "rev-vdW-DF2": 0.0, "r²SCAN+rVV10": 0.0, "optB88-vdW": 0.0, "RPBE": 0.0}, {"member": "Ni₂Al₃(10-11)", "note": "As the precursor lands, a ligand already lets go of much of its hold on the metal, so its binding includes that, and its first barriers aren't those of the whole molecule. Whether a search finds such a form is partly chance, and can make similar precursors' binding differ by over 2 eV. The precursor's carbon has no sink in the model's main runs, so any that stays shuts the face, and limits the growth by assumption. A lack of deposition by the precursor alone, or a window's upper end, is therefore no sign that it's stable. In the other limit, if its carbon can also become graphite with no barrier, which may be too easy, the precursor alone still stops up to 650 °C in rev-vdW-DF2. Other residues, or fragments that don't reach bare C, can still shut the face, so that is no sign of stability either. Near or below the simulated amounts of O*, DFT's layers rebuild the face or react, so their saturation is unsure, and a real face may go on reacting.", "rev-vdW-DF2": 0.0, "r²SCAN+rVV10": 0.0, "optB88-vdW": 0.0, "RPBE": 0.0}], "agreement": {"margin": 25.0, "all methods but RPBE": {"on_each_member's_sign": {"agree": 0, "disagree": 0, "too_close_to_tell": 3}, "on_each_pair's_order": {"agree": 0, "disagree": 0, "too_close_to_tell": 3}}, "all methods": {"on_each_member's_sign": {"agree": 0, "disagree": 0, "too_close_to_tell": 3}, "on_each_pair's_order": {"agree": 0, "disagree": 0, "too_close_to_tell": 3}}, "r²SCAN+rVV10 against rev-vdW-DF2": {"on_each_member's_sign": {"agree": 0, "disagree": 0, "too_close_to_tell": 3}, "on_each_pair's_order": {"agree": 0, "disagree": 0, "too_close_to_tell": 3}, "mean_difference": 0.0, "mean_absolute_difference_as_percent_of_the_mean_size": null, "mean_absolute_difference_in_changes_between_members_as_percent_of_their_mean_size": null}, "optB88-vdW against rev-vdW-DF2": {"on_each_member's_sign": {"agree": 0, "disagree": 0, "too_close_to_tell": 3}, "on_each_pair's_order": {"agree": 0, "disagree": 0, "too_close_to_tell": 3}, "mean_difference": 0.0, "mean_absolute_difference_as_percent_of_the_mean_size": null, "mean_absolute_difference_in_changes_between_members_as_percent_of_their_mean_size": null}, "RPBE against rev-vdW-DF2": {"on_each_member's_sign": {"agree": 0, "disagree": 0, "too_close_to_tell": 3}, "on_each_pair's_order": {"agree": 0, "disagree": 0, "too_close_to_tell": 3}, "mean_difference": 0.0, "mean_absolute_difference_as_percent_of_the_mean_size": null, "mean_absolute_difference_in_changes_between_members_as_percent_of_their_mean_size": null}}}]}